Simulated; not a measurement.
{"formula": "Sr6Se5", "space_group": "C2/m", "property": "Seebeck coefficient against doping and temperature", "of": {"carriers": "holes"}, "method": {"name": "Boltzmann equation at a constant relaxation time, on r²SCAN's bands with spin–orbit coupling and without rVV10", "program": "The DFT code and BoltzTraP2 26.3.1", "known_error": "In our tests on 18 doped crystals with gaps under 1 eV in r²SCAN, it missed 76 measured coefficients by 24 μV/K in the median, and nine in ten by under 100."}, "notes": ["BoltzTraP2 interpolated the bands from 388 k-points that symmetry leaves distinct, and misses further points near the edges by about 2 meV.", "The undoped values hang on the gap, and the coefficient above all on the assumption that electrons and holes have the same relaxation time. At 300 K they hold only for a perfect crystal, since a real one's defects can outnumber so few carriers.", "Each mass is that of one parabolic band with as many holes and the same conductivity or Seebeck coefficient. Those are of the holes alone, and count the undoped crystal's own among them.", "The values without an axis are for grains of all orientations side by side. In so low a symmetry the axes are the conductivity's principal ones, which are found anew at each doping and temperature.", "While one sign of carrier conducts, the coefficient depends on how the relaxation time changes with energy, and not on its length. The second set of values has scattering in proportion to the density of states, which in doped crystals missed measurements by more, nearly always falling short, and sometimes had the wrong sign.", "The highest power factor is sought among the dopings of 10¹⁷ to 10²¹ per cm³ that give the coefficient the carriers' own sign, and leave the Fermi level within 0.5 eV of the gap.", "Doping only moves the Fermi level in the static crystal's bands, which is crude at 10²¹ per cm³. Phonon drag and polarons are left out, and whether the crystal can be so doped or so heated isn't calculated."], "caution": "Some of these results are doubtful; see the notes after them.", "values": {"net_doping_per_cm3": [1e+18, 1e+19, 1e+20, 1e+21], "seebeck_coefficient_microvolt_per_K": {"300 K": [718, 535, 337, 138], "600 K": [-326, -126, 340, 164], "900 K": [-260, -249, -31, 163]}, "seebeck_coefficient_with_scattering_by_density_of_states_microvolt_per_K": {"300 K": [548, 540, 348, 188], "600 K": [-394, -384, 283, 251], "900 K": [-272, -274, -197, 233]}, "seebeck_coefficient_by_axis_microvolt_per_K": {"best conducting": {"300 K": [708, 519, 321, 122], "600 K": [-275, -25, 336, 151], "900 K": [-235, -220, 27, 153]}, "second": {"300 K": [718, 543, 344, 141], "600 K": [-365, -218, 357, 185], "900 K": [-285, -280, -103, 176]}, "third": {"300 K": [747, 575, 376, 173], "600 K": [-343, -168, 332, 170], "900 K": [-260, -251, -39, 166]}}, "conductivity_over_relaxation_time_1e18_per_ohm_m_s": {"300 K": [0.0077, 0.076, 0.75, 6.7], "600 K": [0.29, 0.21, 0.61, 5.5], "900 K": [1.8, 1.7, 1.2, 4.9]}, "conductivity_over_relaxation_time_by_axis_1e18_per_ohm_m_s": {"best conducting": {"300 K": [0.013, 0.13, 1.3, 11], "600 K": [0.32, 0.25, 0.93, 8.1], "900 K": [2.0, 1.8, 1.4, 6.8]}, "second": {"300 K": [0.0053, 0.052, 0.52, 4.8], "600 K": [0.3, 0.19, 0.46, 4.5], "900 K": [1.9, 1.7, 1.0, 4.2]}, "third": {"300 K": [0.0044, 0.044, 0.44, 4.6], "600 K": [0.27, 0.18, 0.45, 4.0], "900 K": [1.6, 1.5, 0.99, 3.7]}}, "undoped_seebeck_coefficient_microvolt_per_K": {"300 K": -561, "600 K": -337, "900 K": -261}, "undoped_seebeck_coefficient_with_scattering_by_density_of_states_microvolt_per_K": {"300 K": -743, "600 K": -390, "900 K": -272}, "undoped_seebeck_coefficient_by_axis_microvolt_per_K": {"best conducting": {"300 K": -425, "600 K": -294, "900 K": -237}, "second": {"300 K": -636, "600 K": -369, "900 K": -285}, "third": {"300 K": -648, "600 K": -352, "900 K": -261}}, "undoped_conductivity_over_relaxation_time_1e18_per_ohm_m_s": {"300 K": 0.002, "600 K": 0.31, "900 K": 1.9}, "undoped_conductivity_over_relaxation_time_by_axis_1e18_per_ohm_m_s": {"best conducting": {"300 K": 0.0022, "600 K": 0.34, "900 K": 2.0}, "second": {"300 K": 0.002, "600 K": 0.32, "900 K": 1.9}, "third": {"300 K": 0.0018, "600 K": 0.28, "900 K": 1.7}}, "undoped_carriers_of_each_sign_per_cm3": {"300 K": 3.5e+16, "600 K": 5.9e+18, "900 K": 3.8e+19}, "fermi_level_below_the_valence_band_top_eV": {"300 K": [-0.17, -0.11, -0.05, 0.03], "600 K": [-0.28, -0.24, -0.14, 0.0], "900 K": [-0.31, -0.3, -0.22, -0.03]}, "conductivity_mass_in_electron_masses": {"300 K": [3.7, 3.7, 3.7, 4.2], "600 K": [4.7, 4.7, 4.7, 5.1], "900 K": [5.4, 5.4, 5.5, 5.8]}, "seebeck_mass_in_electron_masses": {"300 K": [6.4, 6.4, 6.3, 5.5], "600 K": [4.2, 4.2, 4.1, 3.5], "900 K": [3.0, 3.0, 2.9, 2.5]}, "highest_power_factor_over_relaxation_time_1e10_W_per_m_K2_s": {"300 K": 14, "600 K": 15, "900 K": 13}, "doping_at_that_power_factor_per_cm3": {"300 K": 6e+20, "600 K": 7e+20, "900 K": 9e+20}, "seebeck_coefficient_at_that_power_factor_microvolt_per_K": {"300 K": 185, "600 K": 193, "900 K": 169}, "gap_of_these_bands_eV": 0.43}, "structure": {"cell": {"a": 7.625, "b": 13.206, "c": 7.627, "beta": 109.5}, "sites": [["Sr", "4i", 0.252, 0, 0.7492], ["Sr", "8j", 0.2482, 0.3346, 0.7484], ["Se", "2a", 0, 0, 0], ["Se", "4g", 0, 0.3322, 0], ["Se", "4h", 0, 0.1665, 0.5]], "relaxed_in": "r²SCAN+rVV10", "starting_structure": "a guess, made by putting other elements into a known structure and scaling its cell"}, "ground_state": {"method": "r²SCAN+rVV10", "program": "dft", "energy_above_hull_meV_per_atom": 43, "magnetic_order": "none"}, "notes_on_the_results": {"notes": ["The undoped crystal's own electrons and holes change the coefficient by 10 μV/K or more up to 10¹⁸ per cm³ at 300 K, up to 10²⁰ at 600 K and up to 10²⁰ at 900 K, and the second set's often at heavier doping and lower temperature too. Those values, of which some even have their sign reversed, hang on the gap, and on giving electrons and holes the same relaxation time. r²SCAN usually makes a gap too narrow. HSE06 gives these bands a gap of 0.71 eV.", "The bands have a gap of 0.43 eV, against a gap of 0.43 eV without spin–orbit coupling.", "Within 0.3 eV of their top, the valence bands have maxima at a point near k = (0.42, 0.02, 0.23) (2 valleys). Here k is in the reciprocal axes of the conventional cell. Valleys with a barrier of under 15 meV between them count as one.", "The remaining notes are on the crystal's structure and ground state.", "In r²SCAN+rVV10, a gap as narrow as this crystal's is often half the real one, or less."]}, "run_times": {"this_property": ["r²SCAN single point, 2 runs (11 atoms): 12 s (3×3×3 k-mesh) and 17 s (96 k-points) on 4 vCPUs (AMD EPYC).", "r²SCAN single point with band energies, 2 runs (11 atoms, 4×4×4 k-mesh): 10 s (bands at 45 k-points) and 15 s (bands at 95 k-points) on 16 vCPUs (AMD EPYC).", "r²SCAN+SOC single point with band energies, 3 runs (11 atoms, 60 k-points): from 60 s (bands at 32 k-points) to 2.2 min (bands at 211 k-points) on 16 vCPUs (Intel Xeon), summing to 5.1 min.", "BoltzTraP2, band interpolation and Boltzmann transport (11 atoms, 5 bands, 388 irreducible k-points): 6 s on 4 vCPUs (Intel Xeon).", "BoltzTraP2, band interpolation and search for valleys (11 atoms, 5 bands, 388 irreducible k-points): 3 s on 4 vCPUs (Intel Xeon).", "Together these used 91 vCPU-minutes."]}}